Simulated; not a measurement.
{"material": "P4/nmm ZrSiS(001) on C2/c Rb₂PaF₇(20-1)", "family": "metals on semiconductors and insulators", "design": {"substrate": "Rb2PaF7", "film": "ZrSiS", "fit": 1}, "method": "One abrupt interface between two stoichiometric slabs in vacuum, at 0 K, with the film strained to the substrate. Indices are on the axes of each space group's standard setting. Each crystal was relaxed beforehand in r²SCAN+rVV10 in VASP. The learned potential PET-MAD ranked its faces and endings, and with D3 chose the arrangement, and but for magnetic metals and some other magnets set the film's thinning and inner displacements and each slab's far face, which DFT holds as they are. r²SCAN+rVV10 in our DFT code (PAW, 480 eV, dipole correction) relaxed up to 6 Å on each side of the interface, and the same atoms of each slab alone, for up to three pairs of endings. The values are those of the pair with the highest work of separation less the cost of its two cuts, which is the potential's less what the bare slabs gain in DFT. Band edges are those of the unstrained bulk crystals in HSE06, plus any spin–orbit shift from r²SCAN in VASP, lined up by the atoms' potentials in each slab's middle, and followed to the interface along any field there.", "check_against_measurements": {"summary": "The barriers were compared with published measurements on 249 pairs, whatever face was measured and with a pair's two barriers related by its measured gap, and were 0.45 eV off for electrons and 0.53 for holes (root mean square), with the largest misses on wide gaps. Their differences between two substrates under one metal beat predicting none, though for electrons only narrowly without the gaps of over 5 eV, but those between two metals on one substrate didn't: they were 0.44 eV off against 0.38, though 70% of those measured at 0.2 eV or more had the right sign. The works were compared with those of 62 pairs, mostly from liquid drops on ceramics or glass and then raised by 28% (the median by which the solid metals' calculated surface energies exceed their liquids' measured surface tensions), and were 0.76 J/m² too high on average, most of all on nitrides, SiC and diamond, and their differences were worse than predicting none (1.04 against 0.54 J/m²). The dipole is unchecked. Where two metals' barriers were calculated to differ by 0.65 eV or more, the measured difference was typically a third of that, so a ranking of metals is the calculation's, and may not hold in real contacts. The 25 electron barriers that were calculated at 0.6 eV or less, with 1.5 eV or more for holes, were 0.5 eV too low on average. About a fifth of the library was added after this comparison: most of its magnets, ordered alloys and semimetals, every crystal of over 24 atoms, and those with Pr, Nd or a noble gas. Eleven electron barriers with those metals, seven of them Cr's, were then 0.77 eV off, or 0.43 without Cr on BN, which was 2.2 eV too low. Three more were stopped unfinished.", "properties": {"electron barrier": {"bar": "missed, with an error in a change of substrate of 0.63 eV, against a bar of 0.40 and 1.31 for predicting no change", "least_change_taken_as_resolved": "0.65 eV"}, "hole barrier": {"bar": "missed, with an error in a change of substrate of 0.80 eV, against a bar of 0.40 and 1.71 for predicting no change", "least_change_taken_as_resolved": "0.8 eV"}}, "failed": {"a barrier's change between two metals on one substrate": "an error of 0.44 eV, against a bar of 0.40 and 0.38 for predicting no change", "work of separation": "an error in a change of 1.04 J/m², against a bar of 0.45 and 0.54 for predicting no change"}}, "known_limit": "Against measurements of liquid metals on crystals with a gap, this method's works of separation did worse than predicting no change. They are those of ideal, clean faces, and can be many times the measured ones, above all on diamond, SiC and nitrides.", "warnings": ["Nothing tests how far the two crystals would react in time, or whether this interface could be grown. Other faces, endings or oxygen contents can give very different values."], "caution": "Some of these results are doubtful; see the notes after them.", "substrate": {"formula": "Rb2PaF7", "space_group": "C2/c", "lattice_lengths_A": [13.998, 6.902, 8.129], "face": "(20-1)", "cells_in_the_ending": 1, "outer_planes_before_relaxing": "F, F at 0.9 Å, F at 1.4 Å, Rb₂PaF at 2.1 Å (the cut goes through a plane of F₂, and leaves it partly filled, with F)", "on_the_relaxed_bare_face": "each element's outermost atom lies at a depth of 0.0 Å for F, 1.7 Å for Rb and 1.8 Å for Pa", "hse06_gap_eV": 5.92, "r2scan_rvv10_gap_without_spin_orbit_coupling_eV": 4.66, "spin_orbit_coupling_included": true, "bare_ionisation_energy_eV": 9.97, "bare_electron_affinity_eV": 4.04}, "film": {"formula": "ZrSiS", "space_group": "P4/nmm", "lattice_lengths_A": [3.544, 3.544, 8.116], "face": "(001)", "cells_in_the_ending": 1, "outer_planes_before_relaxing": "S, Zr at 0.9 Å", "on_the_relaxed_bare_face": "each element's outermost atom lies at a depth of 0.0 Å for S, 1.0 Å for Zr and 3.2 Å for Si", "note": "The lattice lengths are the unstrained crystal's, and the bare levels the strained film's.", "bare_work_function_eV": 4.83}, "fit": "4 cells of ZrSiS(001) on 1 of Rb₂PaF₇(20-1), with [010] along [010], in 48.9 Å² and 108 atoms; the film is strained by −0.1% and −2.6% in the plane and +1.4% along its normal", "values": {"electron_barrier_eV": 0.43, "hole_barrier_eV": 5.5, "work_of_separation_J_per_m2": 0.41, "shortest_distance_across_A": 2.25, "interface_dipole_eV": 0.36}, "standard_errors": {}, "definitions": {"electron_barrier_eV": "The substrate's conduction edge less the Fermi level.", "hole_barrier_eV": "The Fermi level less the substrate's valence edge.", "work_of_separation_J_per_m2": "The energy to part the interface into two relaxed slabs, with the film still strained.", "shortest_distance_across_A": "The shortest distance between an atom of the substrate and one of the film.", "interface_dipole_eV": "How far joining raises the film's levels against the substrate's, from where a common vacuum level puts them."}, "search": ["the learned potential PET-MAD, with D3's dispersion, relaxed 32 placings, and has a work of separation of 0.58 J/m² for this one", "Rb₂PaF₇ ends, before relaxing and in one cell of its face, in F, F at 0.9 Å, F at 1.4 Å, Rb₂PaF at 2.1 Å (the cut goes through a plane of F₂, and leaves it partly filled, with F)", "ZrSiS ends, before relaxing and in one cell of its face, in S, Zr at 0.9 Å"], "other_endings": [], "bonding": "shortest distance across 2.25 Å (Zr–F, the film's atom first); contacts within 1.17 times their covalent radii and 0.7 Å of both atoms' shortest: Zr–F 2.0 per nm² at 2.25 Å, S–Rb 4.1 per nm² at 3.42–3.59 Å", "structure": {"cell_A": [[6.902, 0.0, 0.0], [-3.451, 7.08, 0.0], [0.0, 0.0, 50.4]], "symbols": "F F F Rb Pa F Rb F F F F F F Rb Pa F Rb F F F F F F Rb Pa F Rb F F F F F F Rb Pa F Rb F F F F F F Rb Pa F Rb F F F F F F Rb Pa F Rb F F F S Zr Si Si Zr S S Zr Si Si Zr S S Zr Si Si Zr S S Zr Si Si Zr S S Zr Si Si Zr S S Zr Si Si Zr S S Zr Si Si Zr S S Zr Si Si Zr S", "substrate_atoms": 60, "positions_from_the_learned_potential_A": [[0.67, 7.0, 7.05], [-1.53, 5.58, 7.81], [1.03, 4.2, 8.06], [0.24, 1.52, 8.76], [0.27, 6.07, 8.88], [2.45, 6.25, 9.1], [3.62, 3.79, 9.13], [3.99, 1.11, 9.43], [-0.73, 4.0, 10.01], [-1.46, 6.72, 10.15], [1.57, 2.95, 11.03], [0.91, 5.62, 11.06], [-0.78, 1.67, 11.43], [3.4, 6.18, 12.11], [-0.16, 3.62, 12.2], [4.53, 3.63, 12.12], [3.38, 1.08, 12.33], [-0.82, 5.54, 12.95], [0.89, 1.7, 13.42], [1.5, 4.31, 13.44], [5.4, 0.52, 14.33], [-0.89, 3.13, 14.34], [-2.64, 6.37, 14.82], [3.52, 3.75, 15.41], [0.17, 1.23, 15.53], [2.38, 1.23, 15.53], [0.06, 5.78, 15.66], [0.82, 3.16, 16.25], [2.56, 6.41, 16.72], [5.4, 1.94, 16.73], [-1.95, 5.22, 17.63], [0.89, 0.75, 17.64], [2.64, 4.0, 18.12], [3.39, 1.38, 18.71], [3.28, 5.93, 18.83], [1.07, 5.93, 18.83], [-0.06, 3.41, 18.96], [6.09, 0.79, 19.55], [4.34, 4.03, 20.02], [-1.95, 6.64, 20.03], [1.95, 2.85, 20.93], [2.56, 5.46, 20.94], [4.28, 1.62, 21.4], [0.06, 6.03, 21.89], [3.62, 3.54, 22.13], [-1.08, 3.51, 22.3], [0.03, 0.95, 22.22], [-2.63, 5.45, 22.99], [2.52, 1.52, 23.26], [1.91, 4.2, 23.36], [4.67, 0.28, 24.11], [4.22, 3.02, 24.4], [-0.66, 6.11, 25.48], [-0.19, 3.46, 25.26], [3.12, 1.17, 25.42], [0.94, 0.99, 25.15], [3.07, 5.74, 25.55], [2.4, 3.07, 26.21], [4.96, 1.14, 26.55], [2.29, 0.74, 27.57], [-1.24, 4.3, 43.35], [0.48, 2.53, 42.37], [5.65, 2.52, 40.2], [0.48, 4.3, 40.21], [-1.25, 4.3, 38.03], [0.48, 2.53, 37.12], [-1.25, 4.3, 35.1], [0.48, 2.53, 34.19], [5.65, 2.53, 32.02], [0.48, 4.3, 32.04], [-1.24, 4.31, 29.88], [0.43, 2.57, 28.87], [2.21, 4.3, 43.35], [3.93, 2.53, 42.37], [2.2, 2.52, 40.2], [3.93, 4.3, 40.21], [2.2, 4.3, 38.03], [3.93, 2.53, 37.12], [2.2, 4.3, 35.1], [3.93, 2.53, 34.19], [2.2, 2.51, 32.01], [3.93, 4.3, 32.04], [2.2, 4.28, 29.88], [3.97, 2.59, 28.94], [2.21, 0.76, 43.35], [0.48, 6.07, 42.37], [-1.25, 6.06, 40.2], [3.93, 0.76, 40.21], [2.2, 0.76, 38.03], [0.48, 6.07, 37.12], [2.2, 0.76, 35.1], [0.48, 6.07, 34.19], [-1.25, 6.08, 32.01], [3.92, 0.76, 32.0], [2.21, 0.76, 29.73], [0.53, 6.0, 28.88], [5.66, 0.76, 43.35], [3.93, 6.07, 42.37], [2.2, 6.06, 40.2], [0.48, 0.76, 40.21], [5.66, 0.76, 38.03], [3.93, 6.07, 37.12], [5.65, 0.76, 35.1], [3.93, 6.07, 34.19], [2.2, 6.07, 32.01], [0.48, 0.76, 32.0], [5.65, 0.76, 29.84], [3.88, 6.01, 28.88]], "relaxed_positions_A": [[0.67, 7.0, 7.05], [-1.53, 5.58, 7.81], [1.03, 4.2, 8.06], [0.24, 1.52, 8.76], [0.27, 6.07, 8.88], [2.45, 6.25, 9.1], [3.62, 3.79, 9.13], [3.99, 1.11, 9.43], [-0.73, 4.0, 10.01], [-1.46, 6.72, 10.15], [1.57, 2.95, 11.03], [0.91, 5.62, 11.06], [-0.78, 1.67, 11.43], [3.4, 6.18, 12.11], [-0.16, 3.62, 12.2], [4.53, 3.63, 12.12], [3.38, 1.08, 12.33], [-0.82, 5.54, 12.95], [0.89, 1.7, 13.42], [1.5, 4.31, 13.44], [5.4, 0.52, 14.33], [-0.89, 3.13, 14.34], [-2.64, 6.37, 14.82], [3.52, 3.75, 15.41], [0.17, 1.23, 15.53], [2.38, 1.23, 15.53], [0.06, 5.78, 15.66], [0.82, 3.16, 16.25], [2.56, 6.41, 16.72], [5.4, 1.94, 16.73], [-1.95, 5.22, 17.63], [0.89, 0.75, 17.64], [2.64, 4.0, 18.12], [3.39, 1.38, 18.71], [3.28, 5.93, 18.83], [1.07, 5.93, 18.83], [-0.06, 3.41, 18.96], [6.09, 0.79, 19.55], [4.34, 4.03, 20.02], [-1.95, 6.64, 20.03], [1.95, 2.85, 20.93], [2.56, 5.46, 20.94], [4.25, 1.62, 21.39], [0.03, 6.01, 21.93], [3.6, 3.54, 22.14], [-1.1, 3.52, 22.22], [-0.02, 0.97, 22.25], [-2.64, 5.45, 22.96], [2.51, 1.58, 23.24], [1.91, 4.21, 23.35], [4.62, 0.23, 24.08], [4.27, 2.97, 24.3], [-0.74, 6.11, 25.41], [-0.23, 3.44, 25.43], [3.09, 1.15, 25.39], [0.93, 1.01, 25.1], [3.05, 5.77, 25.56], [2.43, 3.08, 26.08], [4.94, 1.19, 26.44], [2.33, 0.77, 27.47], [-1.21, 4.32, 43.37], [0.51, 2.55, 42.39], [5.68, 2.54, 40.21], [0.51, 4.32, 40.22], [-1.22, 4.32, 38.05], [0.51, 2.55, 37.14], [-1.22, 4.32, 35.12], [0.51, 2.55, 34.2], [5.69, 2.54, 32.02], [0.51, 4.31, 32.04], [-1.21, 4.33, 29.87], [0.46, 2.59, 28.85], [2.24, 4.32, 43.37], [3.96, 2.55, 42.39], [2.23, 2.54, 40.21], [3.96, 4.32, 40.22], [2.24, 4.32, 38.05], [3.96, 2.55, 37.14], [2.23, 4.32, 35.12], [3.96, 2.55, 34.2], [2.23, 2.53, 32.0], [3.96, 4.32, 32.04], [2.24, 4.3, 29.87], [4.0, 2.62, 28.91], [2.24, 0.78, 43.37], [0.51, 6.09, 42.39], [-1.22, 6.08, 40.21], [3.96, 0.78, 40.22], [2.24, 0.78, 38.05], [0.51, 6.09, 37.14], [2.23, 0.78, 35.12], [0.51, 6.09, 34.2], [-1.22, 6.1, 32.0], [3.95, 0.77, 32.0], [2.25, 0.78, 29.71], [0.56, 6.02, 28.84], [5.69, 0.78, 43.37], [3.96, 6.09, 42.39], [2.23, 6.08, 40.21], [0.51, 0.78, 40.22], [5.69, 0.78, 38.05], [3.96, 6.09, 37.14], [5.68, 0.78, 35.12], [3.96, 6.09, 34.2], [2.23, 6.09, 32.01], [0.52, 0.78, 32.0], [5.68, 0.78, 29.83], [3.93, 6.04, 28.85]], "largest_force_eV_per_A": 0.063}, "notes_on_the_results": {"warnings": ["The slab of Rb₂PaF₇ carries a field, by which its levels are put 0.19 eV lower at the interface than in its middle. The values are less sure for that.", "Rb₂PaF₇'s bare levels, and so the dipole, are those of its partly filled plane, and may be far from a real surface's. So may the line-up, where the crystals hardly bond.", "ZrSiS has few states at its Fermi level, which its faces, strain or doping can therefore move, and it's calculated without spin–orbit coupling."]}, "run_times": ["structure search with the learned potential PET-MAD and D3 (108 atoms): 170 s on 16 vCPUs (AMD EPYC).", "r²SCAN+rVV10 potentials and edges of a bulk crystal in our DFT code (20 atoms): 20 s on 16 vCPUs (AMD EPYC).", "HSE06 band edges of a bulk crystal in our DFT code (20 atoms): 33 s on 60 vCPUs (Intel Xeon).", "r²SCAN+rVV10 relaxation of a slab in our DFT code, 2 runs (60 to 108 atoms): 176 to 2,719 s each on 16 vCPUs (AMD EPYC, Intel Xeon).", "r²SCAN+rVV10 single point of a slab in our DFT code (108 atoms): 1,905 s on 60 vCPUs (Intel Xeon).", "r²SCAN+rVV10 single point of a slab in our DFT code (60 atoms): 515 s on 16 vCPUs (AMD EPYC).", "r²SCAN+rVV10 relaxation of a slab in our DFT code (48 atoms): 25 s on 16 vCPUs (AMD EPYC).", "r²SCAN+rVV10 single point of a slab in our DFT code (48 atoms): 123 s on 16 vCPUs (AMD EPYC)."]}